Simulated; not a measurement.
{"formula": "TaO2", "space_group": "I4_1/a", "property": "infrared spectrum", "method": {"name": "r²SCAN, from the harmonic vibrations at Γ and the Born charges", "program": "dft", "known_error": "In our tests of r²SCAN on 200 measured infrared and Raman lines of 41 crystals, half of the frequencies were within 1.6% and nine in ten within 7%, soft ones worst, but no intensity was compared with a measurement."}, "notes": ["By symmetry, the optical modes are 9Ag + 9Bg + 9Eg, seen in Raman spectra alone; 8Au + 8Eu, seen in infrared spectra alone; and 9Bu, seen in neither.", "Only a few kinds of bond are examined in naming a mode's motion, so it may also stretch others.", "The lines are at their harmonic, transverse frequencies. Stability away from Γ wasn't calculated. Intensities are areas, averaged over directions and for a mole of the formula as it's written. A relative one has the largest as 100, and is null where symmetry forbids the line. Brackets give the direction of the field that is absorbed. Only the main shares of the kinetic energy are given.", "The values leave out spin–orbit coupling."], "caution": "The crystal's structure or ground state is in some doubt; see the notes after the results.", "values": {"infrared_active_lines": 16, "strongest_line_cm-1": 593, "its_intensity_km_per_mol": 1551, "total_intensity_km_per_mol": 3690, "highest_polar_longitudinal_frequency_cm-1": 755, "lines": [{"frequency_cm-1": 56, "symmetry": "Bu", "relative_intensity": null, "raman_active": false, "kinetic_energy": "Ta 94%"}, {"frequency_cm-1": 62, "symmetry": "Au (∥ c)", "relative_intensity": 0, "raman_active": false, "kinetic_energy": "Ta 94%"}, {"frequency_cm-1": 86, "symmetry": "Eu (⊥ c)", "relative_intensity": 0, "raman_active": false, "kinetic_energy": "Ta 93%"}, {"frequency_cm-1": 105, "symmetry": "Bu", "relative_intensity": null, "raman_active": false, "kinetic_energy": "Ta 95%"}, {"frequency_cm-1": 125, "symmetry": "Bg", "relative_intensity": null, "raman_active": true, "kinetic_energy": "Ta 62%, O 38%"}, {"frequency_cm-1": 128, "symmetry": "Ag", "relative_intensity": null, "raman_active": true, "kinetic_energy": "Ta 92%"}, {"frequency_cm-1": 133, "symmetry": "Eg", "relative_intensity": null, "raman_active": true, "kinetic_energy": "Ta 95%"}, {"frequency_cm-1": 134, "symmetry": "Bg", "relative_intensity": null, "raman_active": true, "kinetic_energy": "O 54%, Ta 46%"}, {"frequency_cm-1": 156, "symmetry": "Eg", "relative_intensity": null, "raman_active": true, "kinetic_energy": "Ta 97%"}, {"frequency_cm-1": 156, "symmetry": "Bg", "relative_intensity": null, "raman_active": true, "kinetic_energy": "Ta 84%, O 16%"}, {"frequency_cm-1": 157, "symmetry": "Ag", "relative_intensity": null, "raman_active": true, "kinetic_energy": "Ta 98%"}, {"frequency_cm-1": 202, "symmetry": "Eu (⊥ c)", "relative_intensity": 41, "raman_active": false, "kinetic_energy": "Ta 67%, O 33%"}, {"frequency_cm-1": 204, "symmetry": "Bu", "relative_intensity": null, "raman_active": false, "kinetic_energy": "Ta 76%, O 24%"}, {"frequency_cm-1": 212, "symmetry": "Au (∥ c)", "relative_intensity": 0, "raman_active": false, "kinetic_energy": "Ta 79%, O 21%"}, {"frequency_cm-1": 225, "symmetry": "Ag", "relative_intensity": null, "raman_active": true, "kinetic_energy": "O 95%"}, {"frequency_cm-1": 237, "symmetry": "Eu (⊥ c)", "relative_intensity": 10, "raman_active": false, "kinetic_energy": "O 70%, Ta 30%"}, {"frequency_cm-1": 247, "symmetry": "Eg", "relative_intensity": null, "raman_active": true, "kinetic_energy": "O 93%"}, {"frequency_cm-1": 250, "symmetry": "Bg", "relative_intensity": null, "raman_active": true, "kinetic_energy": "Ta 86%"}, {"frequency_cm-1": 266, "symmetry": "Eg", "relative_intensity": null, "raman_active": true, "kinetic_energy": "Ta 92%"}, {"frequency_cm-1": 273, "symmetry": "Ag", "relative_intensity": null, "raman_active": true, "kinetic_energy": "Ta 94%"}, {"frequency_cm-1": 276, "symmetry": "Au (∥ c)", "relative_intensity": 0, "raman_active": false, "kinetic_energy": "O 96%"}, {"frequency_cm-1": 277, "symmetry": "Bg", "relative_intensity": null, "raman_active": true, "kinetic_energy": "O 85%, Ta 15%"}, {"frequency_cm-1": 278, "symmetry": "Bu", "relative_intensity": null, "raman_active": false, "kinetic_energy": "O 96%"}, {"frequency_cm-1": 280, "symmetry": "Bu", "relative_intensity": null, "raman_active": false, "kinetic_energy": "O 89%"}, {"frequency_cm-1": 292, "symmetry": "Eu (⊥ c)", "relative_intensity": 13, "raman_active": false, "kinetic_energy": "O 94%"}, {"frequency_cm-1": 300, "symmetry": "Au (∥ c)", "relative_intensity": 3, "raman_active": false, "kinetic_energy": "O 91%"}, {"frequency_cm-1": 323, "symmetry": "Eg", "relative_intensity": null, "raman_active": true, "kinetic_energy": "O 100%"}, {"frequency_cm-1": 337, "symmetry": "Au (∥ c)", "relative_intensity": 33, "raman_active": false, "kinetic_energy": "O 80%, Ta 20%", "motion": "stretches Ta–O"}, {"frequency_cm-1": 384, "symmetry": "Eu (⊥ c)", "relative_intensity": 0, "raman_active": false, "kinetic_energy": "O 90%", "motion": "stretches Ta–O"}, {"frequency_cm-1": 409, "symmetry": "Ag", "relative_intensity": null, "raman_active": true, "kinetic_energy": "O 97%", "motion": "stretches Ta–O"}, {"frequency_cm-1": 436, "symmetry": "Ag", "relative_intensity": null, "raman_active": true, "kinetic_energy": "O 99%"}, {"frequency_cm-1": 441, "symmetry": "Bu", "relative_intensity": null, "raman_active": false, "kinetic_energy": "O 91%"}, {"frequency_cm-1": 442, "symmetry": "Eg", "relative_intensity": null, "raman_active": true, "kinetic_energy": "O 98%", "motion": "stretches Ta–O"}, {"frequency_cm-1": 445, "symmetry": "Bg", "relative_intensity": null, "raman_active": true, "kinetic_energy": "O 98%", "motion": "stretches Ta–O"}, {"frequency_cm-1": 458, "symmetry": "Eu (⊥ c)", "relative_intensity": 1, "raman_active": false, "kinetic_energy": "O 96%", "motion": "stretches Ta–O"}, {"frequency_cm-1": 458, "symmetry": "Au (∥ c)", "relative_intensity": 6, "raman_active": false, "kinetic_energy": "O 97%"}, {"frequency_cm-1": 468, "symmetry": "Bg", "relative_intensity": null, "raman_active": true, "kinetic_energy": "O 98%", "motion": "stretches Ta–O"}, {"frequency_cm-1": 470, "symmetry": "Bu", "relative_intensity": null, "raman_active": false, "kinetic_energy": "O 95%", "motion": "stretches Ta–O"}, {"frequency_cm-1": 471, "symmetry": "Eg", "relative_intensity": null, "raman_active": true, "kinetic_energy": "O 97%", "motion": "stretches Ta–O"}, {"frequency_cm-1": 474, "symmetry": "Ag", "relative_intensity": null, "raman_active": true, "kinetic_energy": "O 98%", "motion": "stretches Ta–O"}, {"frequency_cm-1": 585, "symmetry": "Bu", "relative_intensity": null, "raman_active": false, "kinetic_energy": "O 96%", "motion": "stretches Ta–O"}, {"frequency_cm-1": 588, "symmetry": "Au (∥ c)", "relative_intensity": 10, "raman_active": false, "kinetic_energy": "O 96%", "motion": "stretches Ta–O"}, {"frequency_cm-1": 593, "symmetry": "Eu (⊥ c)", "relative_intensity": 100, "raman_active": false, "kinetic_energy": "O 96%", "motion": "stretches Ta–O"}, {"frequency_cm-1": 602, "symmetry": "Ag", "relative_intensity": null, "raman_active": true, "kinetic_energy": "O 96%", "motion": "stretches Ta–O"}, {"frequency_cm-1": 603, "symmetry": "Bg", "relative_intensity": null, "raman_active": true, "kinetic_energy": "O 98%", "motion": "stretches Ta–O"}, {"frequency_cm-1": 606, "symmetry": "Eg", "relative_intensity": null, "raman_active": true, "kinetic_energy": "O 98%", "motion": "stretches Ta–O"}, {"frequency_cm-1": 673, "symmetry": "Ag", "relative_intensity": null, "raman_active": true, "kinetic_energy": "O 99%", "motion": "stretches Ta–O"}, {"frequency_cm-1": 731, "symmetry": "Eu (⊥ c)", "relative_intensity": 13, "raman_active": false, "kinetic_energy": "O 98%", "motion": "stretches Ta–O"}, {"frequency_cm-1": 732, "symmetry": "Au (∥ c)", "relative_intensity": 6, "raman_active": false, "kinetic_energy": "O 98%", "motion": "stretches Ta–O"}, {"frequency_cm-1": 734, "symmetry": "Bu", "relative_intensity": null, "raman_active": false, "kinetic_energy": "O 98%", "motion": "stretches Ta–O"}, {"frequency_cm-1": 754, "symmetry": "Eg", "relative_intensity": null, "raman_active": true, "kinetic_energy": "O 99%", "motion": "stretches Ta–O"}, {"frequency_cm-1": 778, "symmetry": "Bg", "relative_intensity": null, "raman_active": true, "kinetic_energy": "O 99%", "motion": "stretches Ta–O"}]}, "structure": {"origin_choice": 2, "cell": {"a": 9.696, "c": 5.95}, "sites": [["Ta", "16f", 0.0107, 0.0064, 0.2749], ["O", "16f", 0.102, 0.4019, 0.0077], ["O", "16f", 0.1099, 0.3844, 0.4852]], "relaxed_in": "r²SCAN", "starting_structure": "a guess, made by putting other elements into another crystal's structure, and relaxing or resizing it with learned potentials"}, "ground_state": {"method": "r²SCAN", "program": "dft", "energy_above_hull_meV_per_atom": 40, "magnetic_order": "none"}, "notes_on_the_results": {"notes": ["The Born charges, as means over directions and each element's atoms, are 4.84 for Ta and −2.42 for O. A line's dipole needn't follow from the mean Born charges, since their principal values run from 1.93 to 7.94 for Ta and from −4.36 to −0.17 for O.", "The remaining notes are on the crystal's structure and ground state.", "In r²SCAN, a gap as narrow as this crystal's is often half the real one, or less."]}, "run_times": {"this_property": ["r²SCAN DFPT Γ-point phonons, permittivity and Born charges with their ground state (24 atoms, 160 k-points, further k-points of its own for the field's response): 2.2 min on 16 vCPUs (AMD EPYC)."]}}